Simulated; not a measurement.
{"series": "Diffusion of the O vacancy, at charge +2, along grain boundaries of MgO (rock salt)", "what_changes": "the boundary", "about": "These values are gathered from the members' own records, and the series may have further members that aren't given here. A pair of members is compared in the methods that have both. The methods disagree on it if two put it in opposite orders, each by more than any stated margin, and it's otherwise too close to tell if one is within that margin. Signs are counted likewise. A percentage is null where the mean size is within the margin. Agreement between methods doesn't show that they're right.", "quantities": [{"quantity": "migration barrier in the easiest direction, in eV", "methods_and_checks": ["r²SCAN forms and saddles in the DFT code, from a learned potential's search, with the other methods as single points on those structures, scaled to their own lattices. They're at 0 K, with one defect in a small periodic cell. Each migration barrier counts from the lowest state in its own cell, so a boundary that binds the mover can have a higher one than the crystal and still carry more. A migration barrier leaves out the cost of forming the defect. A charged cell has no correction for its images. No antisites were sought. DD-PBE0 is a dielectric-dependent hybrid, whose share of exact exchange, 0.333, is one over r²SCAN's electronic permittivity of the host. This sort missed its lab check, of migration barriers in oxides. The mean error of r²SCAN was 2.69 eV for 6 measured activation energies, none in HfO₂ (75% of their size, with all of ours too low). Differences between movers in one oxide were off by 2.33 eV, or 166% of their measured size. A measured one can include the cost of forming the defect, which a migration barrier doesn't."], "members": [{"member": "Σ5 (210)[001] symmetric tilt boundary", "r²SCAN": 1.36, "HSE06": 1.34, "DD-PBE0": 1.37, "PBEsol": 1.3}, {"member": "Σ13 (510)[001] symmetric tilt boundary", "r²SCAN": 1.47, "HSE06": 1.46, "DD-PBE0": 1.51, "PBEsol": 1.4}, {"member": "Σ5 (310)[001] symmetric tilt boundary", "r²SCAN": 1.55, "HSE06": 1.53, "DD-PBE0": 1.58, "PBEsol": 1.49}, {"member": "Σ3 (112)[1-10] symmetric tilt boundary", "r²SCAN": 1.49, "HSE06": 1.48, "DD-PBE0": 1.51, "PBEsol": 1.37}], "agreement": {"margin": 0.05, "all methods": {"on_each_member's_sign": {"agree": 4, "disagree": 0}, "on_each_pair's_order": {"agree": 4, "disagree": 0, "too_close_to_tell": 2}}, "HSE06 against r²SCAN": {"on_each_member's_sign": {"agree": 4, "disagree": 0}, "on_each_pair's_order": {"agree": 4, "disagree": 0, "too_close_to_tell": 2}, "mean_difference": -0.015, "mean_absolute_difference_as_percent_of_the_mean_size": 1.0, "mean_absolute_difference_in_changes_between_members_as_percent_of_their_mean_size": 6.8}, "DD-PBE0 against r²SCAN": {"on_each_member's_sign": {"agree": 4, "disagree": 0}, "on_each_pair's_order": {"agree": 5, "disagree": 0, "too_close_to_tell": 1}, "mean_difference": 0.025, "mean_absolute_difference_as_percent_of_the_mean_size": 1.7, "mean_absolute_difference_in_changes_between_members_as_percent_of_their_mean_size": 16.9}, "PBEsol against r²SCAN": {"on_each_member's_sign": {"agree": 4, "disagree": 0}, "on_each_pair's_order": {"agree": 5, "disagree": 0, "too_close_to_tell": 1}, "mean_difference": -0.0775, "mean_absolute_difference_as_percent_of_the_mean_size": 5.3, "mean_absolute_difference_in_changes_between_members_as_percent_of_their_mean_size": 32.2}}}, {"quantity": "migration barrier in the easiest direction less the perfect crystal's, in eV", "methods_and_checks": ["r²SCAN forms and saddles in the DFT code, from a learned potential's search, with the other methods as single points on those structures, scaled to their own lattices. They're at 0 K, with one defect in a small periodic cell. Each migration barrier counts from the lowest state in its own cell, so a boundary that binds the mover can have a higher one than the crystal and still carry more. A migration barrier leaves out the cost of forming the defect. A charged cell has no correction for its images. No antisites were sought. DD-PBE0 is a dielectric-dependent hybrid, whose share of exact exchange, 0.333, is one over r²SCAN's electronic permittivity of the host. This sort missed its lab check, of migration barriers in oxides. The mean error of r²SCAN was 2.69 eV for 6 measured activation energies, none in HfO₂ (75% of their size, with all of ours too low). Differences between movers in one oxide were off by 2.33 eV, or 166% of their measured size. A measured one can include the cost of forming the defect, which a migration barrier doesn't."], "members": [{"member": "Σ5 (210)[001] symmetric tilt boundary", "r²SCAN": -0.86, "HSE06": -0.83, "DD-PBE0": -0.85, "PBEsol": -0.78}, {"member": "Σ13 (510)[001] symmetric tilt boundary", "r²SCAN": -0.76, "HSE06": -0.7, "DD-PBE0": -0.71, "PBEsol": -0.68}, {"member": "Σ5 (310)[001] symmetric tilt boundary", "r²SCAN": -0.67, "HSE06": -0.64, "DD-PBE0": -0.64, "PBEsol": -0.59}, {"member": "Σ3 (112)[1-10] symmetric tilt boundary", "r²SCAN": -0.74, "HSE06": -0.69, "DD-PBE0": -0.71, "PBEsol": -0.71}], "agreement": {"margin": 0.05, "all methods": {"on_each_member's_sign": {"agree": 4, "disagree": 0}, "on_each_pair's_order": {"agree": 4, "disagree": 0, "too_close_to_tell": 2}}, "HSE06 against r²SCAN": {"on_each_member's_sign": {"agree": 4, "disagree": 0}, "on_each_pair's_order": {"agree": 4, "disagree": 0, "too_close_to_tell": 2}, "mean_difference": 0.0425, "mean_absolute_difference_as_percent_of_the_mean_size": 5.6, "mean_absolute_difference_in_changes_between_members_as_percent_of_their_mean_size": 18.6}, "DD-PBE0 against r²SCAN": {"on_each_member's_sign": {"agree": 4, "disagree": 0}, "on_each_pair's_order": {"agree": 5, "disagree": 0, "too_close_to_tell": 1}, "mean_difference": 0.03, "mean_absolute_difference_as_percent_of_the_mean_size": 4.0, "mean_absolute_difference_in_changes_between_members_as_percent_of_their_mean_size": 20.3}, "PBEsol against r²SCAN": {"on_each_member's_sign": {"agree": 4, "disagree": 0}, "on_each_pair's_order": {"agree": 5, "disagree": 0, "too_close_to_tell": 1}, "mean_difference": 0.0675, "mean_absolute_difference_as_percent_of_the_mean_size": 8.9, "mean_absolute_difference_in_changes_between_members_as_percent_of_their_mean_size": 25.4}}}]}